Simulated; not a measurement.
{"material": "amorphous Ge₁₄As₇S₆₀.₈Se₁₈.₂", "family": "chalcogenide glasses", "design": {"Ge": 14, "As": 7, "Sb": 0, "Si": 0, "Ga": 0, "chalcogens": {"S": 77, "Se": 23}}, "nominal_atomic_percent": {"Ge": 14, "As": 7, "S": 60.83, "Se": 18.17}, "method": "One small cell of this glass, which a learned potential quenched from the melt. r²SCAN-D3 in the DFT code relaxed the atoms without spin, in a cell whose volume the potential had set, and HSE06 was run on the result. A gap lies between a cell's highest filled and lowest empty levels at Γ. The gap without tail states leaves about four orbitals per hundred atoms out of each band. The formation energy is from the elements' crystals, with no correction. The quench is many orders of magnitude faster than any real melt's, and the glass has no hydrogen or pores, so a deposited film may be denser or lighter. This composition may crystallise or unmix when it is really melted. In tests r²SCAN-D3 lowered the potential's resting cells by 20 to 75 meV/atom, so the potential's structures are approximate.", "check_against_measurements": "None of these values has been checked against measurements.", "atoms_in_the_cell": {"As": 6, "Ge": 11, "S": 48, "Se": 14}, "shows_crystalline_order": false, "formation_energy_ev_per_atom": -0.093, "r2scan_gap_ev": 1.828, "r2scan_gap_without_tail_states_ev": 2.328, "hse06_gap_ev": 2.515, "hse06_gap_without_tail_states_ev": 3.047, "relaxation": {"converged": true, "steps": 31, "energy_change_ev": -2.364, "largest_force_left_ev_per_angstrom": 0.051}, "structure_from_the_learned_potential": {"cubic_cell_side_angstrom": 13.27, "positions_angstrom": {"As": [[1.787, 2.328, 3.966], [10.4, 4.626, 5.74], [12.619, 11.423, 0.181], [10.64, 2.395, 13.238], [11.526, 11.709, 6.922], [7.716, 6.195, 2.929]], "Ge": [[8.382, 7.207, 7.177], [4.78, 0.807, 2.277], [6.256, 0.889, 10.821], [6.517, 9.261, 9.272], [6.071, 11.471, 3.862], [3.759, 1.109, 12.341], [9.459, 1.515, 10.287], [12.485, 8.315, 0.454], [11.894, 0.709, 2.273], [1.87, 3.85, 6.6], [10.402, 7.913, 4.582]], "S": [[7.886, 5.046, 0.959], [10.151, 0.368, 0.919], [0.362, 12.694, 9.466], [8.251, 5.248, 6.115], [6.608, 0.009, 1.232], [8.476, 3.53, 10.608], [5.439, 11.827, 7.386], [1.969, 2.194, 11.527], [3.459, 6.358, 5.212], [9.839, 6.969, 2.636], [4.542, 12.735, 11.015], [12.502, 9.771, 6.246], [9.711, 1.093, 8.088], [1.806, 7.27, 2.625], [7.084, 3.605, 9.097], [9.086, 1.843, 4.033], [8.708, 8.843, 5.687], [6.288, 11.263, 1.633], [7.823, 0.73, 5.143], [11.408, 2.226, 7.83], [8.101, 9.116, 10.856], [6.342, 7.386, 8.075], [5.071, 3.004, 2.619], [11.64, 6.499, 5.763], [4.294, 10.33, 6.63], [1.566, 12.58, 7.814], [4.533, 13.04, 4.232], [11.814, 9.661, 4.304], [0.885, 9.739, 0.051], [3.003, 5.723, 7.102], [10.921, 4.185, 7.96], [11.458, 1.638, 11.265], [0.479, 3.951, 4.86], [6.189, 5.615, 13.228], [8.215, 13.169, 11.188], [2.764, 2.974, 9.763], [7.211, 11.032, 8.067], [6.299, 1.742, 8.727], [5.579, 2.413, 12.321], [3.181, 2.262, 5.769], [12.099, 11.387, 9.111], [2.999, 0.331, 1.015], [6.283, 7.666, 0.007], [9.967, 7.127, 8.775], [0.028, 12.256, 2.206], [8.127, 12.026, 4.644], [11.866, 7.037, 11.988], [1.87, 7.556, 4.659]], "Se": [[12.741, 2.641, 1.191], [3.034, 3.784, 2.449], [6.408, 8.122, 2.179], [10.84, 9.944, 0.904], [12.956, 6.779, 2.226], [0.135, 13.102, 6.176], [0.864, 3.136, 8.616], [0.585, 6.272, 11.425], [5.308, 9.45, 4.836], [11.162, 1.049, 4.513], [9.821, 9.217, 9.478], [4.433, 9.635, 10.332], [1.269, 7.872, 9.837], [3.574, 7.508, 9.787]]}}, "structure_relaxed_by_dft": {"cubic_cell_side_angstrom": 13.27, "positions_angstrom": {"As": [[2.25, 2.333, 3.973], [10.066, 4.666, 5.728], [12.967, 11.437, 0.565], [10.331, 1.982, 13.144], [12.013, 11.657, 6.791], [8.248, 5.805, 2.912]], "Ge": [[8.402, 7.358, 7.623], [4.547, 0.312, 1.889], [5.808, 1.364, 10.615], [6.45, 9.543, 9.683], [5.766, 11.058, 3.607], [3.294, 1.239, 12.106], [9.186, 1.674, 10.161], [12.718, 8.349, 0.6], [11.654, 0.605, 2.275], [1.908, 4.049, 6.468], [10.396, 8.048, 4.852]], "S": [[8.844, 5.293, 0.738], [10.045, 13.207, 0.896], [0.482, 12.962, 9.419], [8.069, 5.447, 6.517], [6.298, 12.566, 0.914], [8.894, 3.874, 10.399], [5.257, 11.82, 7.369], [1.544, 2.475, 11.476], [3.621, 6.207, 4.772], [9.667, 7.578, 2.79], [4.135, 13.163, 10.516], [12.893, 9.649, 6.213], [9.294, 1.137, 8.004], [1.826, 6.422, 1.933], [6.867, 4.22, 9.905], [8.6, 1.718, 3.713], [8.929, 9.012, 6.209], [5.858, 10.611, 1.405], [7.56, 0.482, 4.945], [11.159, 1.929, 7.619], [8.071, 9.46, 11.218], [6.349, 7.653, 8.473], [5.217, 2.359, 2.509], [11.497, 6.393, 5.854], [4.201, 10.27, 6.616], [1.87, 12.844, 7.947], [4.08, 12.492, 3.779], [11.999, 9.524, 4.361], [1.196, 9.732, 0.796], [2.637, 6.164, 6.586], [11.081, 3.968, 7.659], [11.158, 1.379, 11.117], [0.613, 3.766, 4.666], [7.137, 5.715, 12.932], [7.723, 0.396, 11.23], [2.497, 3.58, 10.012], [7.02, 11.229, 8.281], [6.17, 2.667, 8.802], [5.028, 2.636, 12.265], [3.525, 2.655, 5.832], [12.621, 11.296, 8.979], [2.645, 0.238, 0.705], [6.698, 7.548, 0.383], [9.913, 7.199, 9.27], [13.148, 12.308, 2.704], [7.784, 11.817, 4.312], [12.337, 7.635, 11.785], [2.689, 7.499, 3.472]], "Se": [[12.494, 2.354, 0.902], [3.442, 3.634, 2.261], [6.14, 6.881, 2.449], [11.035, 9.994, 0.815], [12.893, 6.496, 2.108], [0.511, 13.214, 6.222], [0.797, 3.612, 8.522], [0.633, 6.135, 11.374], [5.319, 9.207, 4.993], [10.743, 1.481, 4.298], [9.797, 9.325, 9.841], [4.449, 9.829, 10.946], [2.141, 7.167, 9.945], [3.998, 7.57, 11.36]]}}, "run_times": ["a learned potential's quench at 0.5 K/ps in LAMMPS, 4 melts to a run, 4 runs (398 to 401 atoms): 4,049 to 5,259 s each on 4 vCPUs (AMD EPYC, Intel Xeon).", "a learned potential's quench of 6 small cells in LAMMPS (79 atoms): 228 s on 4 vCPUs (AMD EPYC).", "r²SCAN-D3 relaxation, 6 runs (79 to 81 atoms): 134 to 504 s each on 16 vCPUs (AMD EPYC, Intel Xeon).", "r²SCAN-D3 single point, 6 runs (79 to 81 atoms): 6 to 13 s each on 16 vCPUs (AMD EPYC, Intel Xeon).", "HSE06 single point, 5 runs (79 to 81 atoms): 17 to 33 s each on 16 vCPUs (AMD EPYC, Intel Xeon).", "HSE06 single point (81 atoms): 470 s on 16 vCPUs (Intel Xeon)."]}